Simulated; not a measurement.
{"formula": "Si(SeO3)2", "space_group": "P2_1/c", "property": "lattice thermal conductivity", "of": {"temperature_K": 300}, "method": {"name": "the phonons' Boltzmann equation with three-phonon, four-phonon and isotope scattering, and wave-like tunnelling between branches, on forces from r²SCAN", "program": "The DFT code, phono3py 4.13 and FourPhonon 1.3, with our own scripts for the force constants", "known_error": "In our test of r²SCAN near 300 K on 44 crystals that are bonded in three dimensions, it lay typically 13% above single crystals' measured values and 50% above polycrystals', and one in ten was off by a factor of 2."}, "notes": ["The conductivity is a mean over directions, for the perfect lattice as it is at 0 K, whether or not that survives to this temperature.", "The force constants were fitted to the forces in 78 randomly displaced supercells, with Born charges found by perturbation theory with r²SCAN.", "The strongest bonds set the cubic forces' share, which says little of a loosely held atom.", "The carriers' medians are weighted by the heat that each mode carries, and that of the free path needn't be the product of the other two. These medians follow whichever modes still carry the heat, so more scattering can raise them.", "The carriers' speed along a direction is only its part that way, and the figures that name no direction are of the mean.", "Branches are counted from the lowest at each wavevector.", "The phonons' mesh has 385 wavevectors, and a listed mode's share of the heat is that of all its equivalent wavevectors together. The modes nearest Γ also stand for the longer waves that the mesh misses, so their shares, and those of the lowest frequencies, depend on the mesh.", "Tunnelling between branches is in the conductivity, and is left out of the shares of the heat and of the medians.", "The crystal is taken as perfectly ordered, and any mixing of its elements on one kind of site, as in a solid solution, would usually lower the conductivity, and greatly if their masses differ widely.", "An element's sites are numbered in the order in which the structure lists them.", "Wavevectors q are in the reciprocal axes of the conventional cell.", "The remaining notes are on the crystal's structure and ground state.", "The gap in r²SCAN is typically 20 to 30% too narrow, by our tests."], "values": {"conductivity_W_per_m_K": 13, "conductivity_by_axis_W_per_m_K": {"a": 18, "b": 8.7, "c": 14}, "principal_conductivities_W_per_m_K": [8.7, 13, 18], "isotopically_pure_conductivity_W_per_m_K": 13, "conductivity_in_100_nm_grains_W_per_m_K": 7.7, "conductivity_by_axis_within_one_100_nm_grain_W_per_m_K": {"a": 11, "b": 5.0, "c": 8.1}, "frequency_below_which_heat_is_carried_in_100_nm_grains_cm-1": {"50%": 90, "90%": 287}, "percent_of_heat_by_the_lowest_three_branches_in_100_nm_grains": 57, "lattice_thermal_diffusivity_mm2_per_s": 6.1, "isochoric_heat_capacity_MJ_per_m3_K": 2.14, "heat_carriers": {"median_free_path_nm": 64, "median_speed_km_per_s": 3.1, "median_lifetime_ps": 18, "percent_of_heat_capacity_that_carries_half_the_heat": 1.5}, "heat_carriers_along_the_best_direction": {"median_speed_km_per_s": 2.6, "median_lifetime_ps": 15, "percent_of_heat_capacity_that_carries_half_the_heat": 1.3}, "heat_carriers_along_the_worst_direction": {"median_speed_km_per_s": 2.0, "median_lifetime_ps": 22, "percent_of_heat_capacity_that_carries_half_the_heat": 0.59}, "frequency_below_which_heat_is_carried_cm-1": {"50%": 65, "90%": 169}, "percent_of_heat_by_frequency_cm-1": {"0 to 50": 32, "50 to 100": 41, "100 to 150": 15, "150 to 200": 4, "200 to 250": 1, "250 to 300": 2, "300 to 350": 1, "over 350": 5}, "percent_of_heat_by_branch": {"1": 28, "2": 23, "3": 21, "4": 6, "5": 4, "6": 3, "7 to 54": 15}, "modes_that_carry_the_most_heat": [{"branch": 1, "at": "q = (0, 1/7, 1/5)", "equivalent_wavevectors": 4, "frequency_cm-1": 25, "speed_km_per_s": 3.1, "lifetime_ps": 110, "percent_of_heat": 2.3}, {"branch": 3, "at": "q = (1/11, 0, 0)", "equivalent_wavevectors": 2, "frequency_cm-1": 50, "speed_km_per_s": 6.7, "lifetime_ps": 39, "percent_of_heat": 2.2}, {"branch": 1, "at": "q = (1/11, 1/7, 0)", "equivalent_wavevectors": 4, "frequency_cm-1": 26, "speed_km_per_s": 3.1, "lifetime_ps": 96, "percent_of_heat": 2.0}, {"branch": 2, "at": "q = (0, 1/7, 0)", "equivalent_wavevectors": 2, "frequency_cm-1": 27, "speed_km_per_s": 3.7, "lifetime_ps": 110, "percent_of_heat": 1.9}, {"branch": 2, "at": "q = (1/11, 0, −1/5)", "equivalent_wavevectors": 2, "frequency_cm-1": 29, "speed_km_per_s": 3.6, "lifetime_ps": 97, "percent_of_heat": 1.8}, {"branch": 3, "at": "q = (1/11, 1/7, 0)", "equivalent_wavevectors": 4, "frequency_cm-1": 60, "speed_km_per_s": 5.8, "lifetime_ps": 24, "percent_of_heat": 1.8}, {"branch": 3, "at": "q = (1/11, 1/7, −1/5)", "equivalent_wavevectors": 4, "frequency_cm-1": 56, "speed_km_per_s": 5.3, "lifetime_ps": 27, "percent_of_heat": 1.7}, {"branch": 3, "at": "q = (0, 0, 1/5)", "equivalent_wavevectors": 2, "frequency_cm-1": 42, "speed_km_per_s": 4.4, "lifetime_ps": 60, "percent_of_heat": 1.6}], "heat_capacity_weighted_anharmonic_linewidth_percent_of_frequency": 1.1, "cubic_forces_at_classical_thermal_displacements_percent_of_harmonic": 12, "four_phonon_percent_of_heat_carrying_phonons_scattering": 5, "tunnelling_percent_of_conductivity": 2}, "structure": {"cell": {"a": 4.935, "b": 6.751, "c": 8.587, "beta": 124.29}, "sites": [["Si", "2a", 0, 0, 0], ["Se", "4e", 0.3013, 0.165, 0.788], ["O", "4e", 0.1897, 0.0913, 0.2333], ["O", "4e", 0.2688, 0.154, 0.9777], ["O", "4e", 0.2855, 0.7026, 0.5889]], "relaxed_in": "r²SCAN", "starting_structure": "a guess, made by putting other elements into another crystal's structure, and relaxing or resizing it with learned potentials"}, "ground_state": {"method": "r²SCAN", "program": "dft", "energy_above_hull_meV_per_atom": 13, "magnetic_order": "none"}, "notes_on_the_results": {"notes": ["The direction of the lowest principal value lies along b.", "The conductivity would be 5% higher without four-phonon scattering, and 1% lower in the relaxation-time approximation.", "Our own correction for the longest sound waves, which phono3py's mesh samples poorly, gives 13% of the conductivity.", "The grains' walls are taken to scatter every phonon. The conductivity in grains includes 0.29 W/(m K) of tunnelling, which was calculated again with the walls' scattering added to the modes' widths. The values by axis within one grain include tunnelling.", "By the fitted force constants, the lowest optical mode at Γ is 85 cm⁻¹, with 62% of its kinetic energy on Se and 38% on O (18% on O3 and 17% on O1); and the lowest mode of the waves that double the cell, at q = (0, 1/2, 1/2), is 55 cm⁻¹, with 50% of its kinetic energy on Se, 37% on O (14% on O2 and 12% on O3) and 14% on Si. A mode can be low because its atoms are heavy, so these shares needn't show which atom is held most loosely.", "A separate calculation of its harmonic spectrum, by frozen waves, found no imaginary mode at its own wavevectors."]}, "run_times": {"this_property": ["Drawing of randomly displaced supercells: 2 s on 4 vCPUs (AMD EPYC).", "r²SCAN single point, 72 runs: from 7 s (72 atoms, 4 k-points) to 25 s (90 atoms, 2×2×2 k-mesh) on 16 vCPUs, summing to 14 min.", "r²SCAN single point, 10 runs: from 13 s (54 atoms, 4 k-points) to 20 s (90 atoms, 2 k-points) on 4 vCPUs, summing to 2.7 min.", "r²SCAN DFPT permittivity and Born charges with their ground state (18 atoms, 40 k-points, further k-points of its own for the field's response): 12 s on 16 vCPUs (AMD EPYC).", "phono3py and FourPhonon, phonon Boltzmann transport with three-phonon scattering and randomly sampled four-phonon processes, after a fit of force constants to given forces (18 atoms, 385 three-phonon q-points): 4.9 min on 16 vCPUs (AMD EPYC).", "Together these used 5.4 vCPU-hours."]}}